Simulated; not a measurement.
{"series": "The (116)[1-10] symmetric tilt boundary in C11b crystals", "what_changes": "the crystal", "about": "These values are gathered from the members' own records, and the series may have further members that aren't given here. A pair of members is compared in the methods that have both. The methods disagree on it if two put it in opposite orders, each by more than any stated margin, and it's otherwise too close to tell if one is within that margin. Signs are counted likewise. A percentage is null where the mean size is within the margin. Agreement between methods doesn't show that they're right.", "quantities": [{"quantity": "the boundary's energy, in J/m²", "methods_and_checks": ["DFT at 0 K in the DFT code, on the lowest form that a search with potentials found, but for any that was set aside. r²SCAN relaxed it, and PBEsol and RPBE are single points, scaled to their own bulk volumes. The boundary has the crystal's own composition. The parted faces keep the boundary's repeat, with no larger reconstruction, and may keep part of the boundary. A larger repeat or a further search may find a weaker cut. Our energies of conducting compounds' boundaries have no lab check, as we found no usable measurement."], "members": [{"member": "MoSi2", "r²SCAN": 1.247, "PBEsol": 1.183, "RPBE": 1.083}, {"member": "WSi2", "r²SCAN": 1.271, "PBEsol": 1.192, "RPBE": 1.089}], "agreement": {"margin": 0.02, "all methods": {"on_each_member's_sign": {"agree": 2, "disagree": 0}, "on_each_pair's_order": {"agree": 0, "disagree": 0, "too_close_to_tell": 1}}, "PBEsol against r²SCAN": {"on_each_member's_sign": {"agree": 2, "disagree": 0}, "on_each_pair's_order": {"agree": 0, "disagree": 0, "too_close_to_tell": 1}, "mean_difference": -0.0715, "mean_absolute_difference_as_percent_of_the_mean_size": 5.7, "mean_absolute_difference_in_changes_between_members_as_percent_of_their_mean_size": 62.5}, "RPBE against r²SCAN": {"on_each_member's_sign": {"agree": 2, "disagree": 0}, "on_each_pair's_order": {"agree": 0, "disagree": 0, "too_close_to_tell": 1}, "mean_difference": -0.173, "mean_absolute_difference_as_percent_of_the_mean_size": 13.7, "mean_absolute_difference_in_changes_between_members_as_percent_of_their_mean_size": 75.0}}}, {"quantity": "the work of separation, in J/m²", "methods_and_checks": ["DFT at 0 K in the DFT code, on the lowest form that a search with potentials found, but for any that was set aside. r²SCAN relaxed it, and PBEsol and RPBE are single points, scaled to their own bulk volumes. The boundary has the crystal's own composition. The parted faces keep the boundary's repeat, with no larger reconstruction, and may keep part of the boundary. A larger repeat or a further search may find a weaker cut. Our energies of conducting compounds' boundaries have no lab check, as we found no usable measurement."], "members": [{"member": "MoSi2", "r²SCAN": 3.97, "PBEsol": 4.36, "RPBE": 3.43}, {"member": "WSi2", "r²SCAN": 4.26, "PBEsol": 4.66, "RPBE": 3.7}], "agreement": {"margin": 0.04, "all methods": {"on_each_member's_sign": {"agree": 2, "disagree": 0}, "on_each_pair's_order": {"agree": 1, "disagree": 0}}, "PBEsol against r²SCAN": {"on_each_member's_sign": {"agree": 2, "disagree": 0}, "on_each_pair's_order": {"agree": 1, "disagree": 0}, "mean_difference": 0.395, "mean_absolute_difference_as_percent_of_the_mean_size": 9.6, "mean_absolute_difference_in_changes_between_members_as_percent_of_their_mean_size": 3.4}, "RPBE against r²SCAN": {"on_each_member's_sign": {"agree": 2, "disagree": 0}, "on_each_pair's_order": {"agree": 1, "disagree": 0}, "mean_difference": -0.55, "mean_absolute_difference_as_percent_of_the_mean_size": 13.4, "mean_absolute_difference_in_changes_between_members_as_percent_of_their_mean_size": 6.9}}}, {"quantity": "the excess volume, in Å³/Å²", "methods_and_checks": ["DFT at 0 K in the DFT code, on the lowest form that a search with potentials found, but for any that was set aside. r²SCAN relaxed it, and PBEsol and RPBE are single points, scaled to their own bulk volumes. The boundary has the crystal's own composition. The parted faces keep the boundary's repeat, with no larger reconstruction, and may keep part of the boundary. A larger repeat or a further search may find a weaker cut. Our energies of conducting compounds' boundaries have no lab check, as we found no usable measurement."], "members": [{"member": "MoSi2", "r²SCAN": 0.15}, {"member": "WSi2", "r²SCAN": 0.16}]}]}